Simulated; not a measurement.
{"material": "I4/mcm Fe₂B(101) on P-3m1 La₂O₂Se(01-11)", "family": "metals on semiconductors and insulators", "design": {"substrate": "La2O2Se", "film": "Fe2B", "fit": 1}, "method": "One abrupt interface between two stoichiometric slabs in vacuum, at 0 K, with the film strained to the substrate. Indices are on the axes of each space group's standard setting. Each crystal was relaxed beforehand in r²SCAN+rVV10 in VASP. The learned potential PET-MAD ranked its faces and endings, and with D3 chose the arrangement, and but for magnetic metals and some other magnets set the film's thinning and inner displacements and each slab's far face, which DFT holds as they are. r²SCAN+rVV10 in our DFT code (PAW, 480 eV, dipole correction) relaxed up to 6 Å on each side of the interface, and the same atoms of each slab alone, for up to three pairs of endings. The values are those of the pair with the highest work of separation less the cost of its two cuts, which is the potential's less what the bare slabs gain in DFT. Band edges are those of the unstrained bulk crystals in HSE06, plus any spin–orbit shift from r²SCAN in VASP, lined up by the atoms' potentials in each slab's middle, and followed to the interface along any field there.", "check_against_measurements": {"summary": "The barriers were compared with published measurements on 249 pairs, whatever face was measured and with a pair's two barriers related by its measured gap, and were 0.45 eV off for electrons and 0.53 for holes (root mean square), with the largest misses on wide gaps. Their differences between two substrates under one metal beat predicting none, though for electrons only narrowly without the gaps of over 5 eV, but those between two metals on one substrate didn't: they were 0.44 eV off against 0.38, though 70% of those measured at 0.2 eV or more had the right sign. The works were compared with those of 62 pairs, mostly from liquid drops on ceramics or glass and then raised by 28% (the median by which the solid metals' calculated surface energies exceed their liquids' measured surface tensions), and were 0.76 J/m² too high on average, most of all on nitrides, SiC and diamond, and their differences were worse than predicting none (1.04 against 0.54 J/m²). The dipole is unchecked. Where two metals' barriers were calculated to differ by 0.65 eV or more, the measured difference was typically a third of that, so a ranking of metals is the calculation's, and may not hold in real contacts. The 25 electron barriers that were calculated at 0.6 eV or less, with 1.5 eV or more for holes, were 0.5 eV too low on average. About a fifth of the library was added after this comparison: most of its magnets, ordered alloys and semimetals, every crystal of over 24 atoms, and those with Pr, Nd or a noble gas. Eleven electron barriers with those metals, seven of them Cr's, were then 0.77 eV off, or 0.43 without Cr on BN, which was 2.2 eV too low. Three more were stopped unfinished.", "properties": {"electron barrier": {"bar": "missed, with an error in a change of substrate of 0.63 eV, against a bar of 0.40 and 1.31 for predicting no change", "least_change_taken_as_resolved": "0.65 eV"}, "hole barrier": {"bar": "missed, with an error in a change of substrate of 0.80 eV, against a bar of 0.40 and 1.71 for predicting no change", "least_change_taken_as_resolved": "0.8 eV"}}, "failed": {"a barrier's change between two metals on one substrate": "an error of 0.44 eV, against a bar of 0.40 and 0.38 for predicting no change", "work of separation": "an error in a change of 1.04 J/m², against a bar of 0.45 and 0.54 for predicting no change"}}, "known_limit": "Against measurements of liquid metals on crystals with a gap, this method's works of separation did worse than predicting no change. They are those of ideal, clean faces, and can be many times the measured ones, above all on diamond, SiC and nitrides.", "warnings": ["Nothing tests how far the two crystals would react in time, or whether this interface could be grown. Other faces, endings or oxygen contents can give very different values."], "substrate": {"formula": "La2O2Se", "space_group": "P-3m1", "lattice_lengths_A": [4.074, 4.074, 7.153], "face": "(01-11)", "cells_in_the_ending": 1, "outer_planes_before_relaxing": "O, La₂Se at 0.9 Å, O at 1.8 Å", "on_the_relaxed_bare_face": "each element's outermost atom lies at a depth of 0.0 Å for O, 0.5 Å for Se and 0.5 Å for La", "hse06_gap_eV": 3.26, "r2scan_rvv10_gap_without_spin_orbit_coupling_eV": 2.71, "spin_orbit_coupling_included": true, "bare_ionisation_energy_eV": 5.08, "bare_electron_affinity_eV": 1.82}, "film": {"formula": "Fe2B", "space_group": "I4/mcm", "lattice_lengths_A": [5.081, 5.081, 4.226], "face": "(101)", "cells_in_the_ending": 1, "outer_planes_before_relaxing": "FeB, Fe at 0.5 Å, FeB at 1.8 Å, Fe at 2.2 Å", "on_the_relaxed_bare_face": "each element's outermost atom lies at a depth of 0.0 Å for Fe and 0.4 Å for B", "note": "The lattice lengths are the unstrained crystal's, and the bare levels the strained film's.", "bare_work_function_eV": 4.23}, "fit": "2 cells of Fe₂B(101) on 1 of La₂O₂Se(01-11), with [1-1-1] along [2-1-10], in 32.5 Å² and 72 atoms; the film is strained by −0.9% and −2.4% in the plane and +1.8% along its normal", "values": {"electron_barrier_eV": 1.29, "hole_barrier_eV": 1.97, "work_of_separation_J_per_m2": 1.7, "shortest_distance_across_A": 1.91, "interface_dipole_eV": 1.12}, "standard_errors": {}, "definitions": {"electron_barrier_eV": "The substrate's conduction edge less the Fermi level.", "hole_barrier_eV": "The Fermi level less the substrate's valence edge.", "work_of_separation_J_per_m2": "The energy to part the interface into two relaxed slabs, with the film still strained.", "shortest_distance_across_A": "The shortest distance between an atom of the substrate and one of the film.", "interface_dipole_eV": "How far joining raises the film's levels against the substrate's, from where a common vacuum level puts them."}, "search": ["the learned potential PET-MAD, with D3's dispersion, relaxed 32 placings, and has a work of separation of 2.31 J/m² for this one", "La₂O₂Se ends, before relaxing and in one cell of its face, in O, La₂Se at 0.9 Å, O at 1.8 Å", "Fe₂B ends, before relaxing and in one cell of its face, in FeB, Fe at 0.5 Å, FeB at 1.8 Å, Fe at 2.2 Å", "the potential has no spin, and was given Cr in place of Fe", "in the search, ferromagnetic Fe₂B kept its bulk's structure throughout"], "other_endings": [], "bonding": "shortest distance across 1.91 Å (Fe–O, the film's atom first); contacts within 1.17 times their covalent radii and 0.7 Å of both atoms' shortest: Fe–O 3.1 per nm² at 1.91 Å, Fe–Se 3.1 per nm² at 2.54 Å, B–La 6.2 per nm² at 2.93–3.29 Å, Fe–La 9.2 per nm² at 3.38–3.92 Å", "structure": {"cell_A": [[4.074, 0.0, 0.0], [2.037, 7.975, 0.0], [0.0, 0.0, 43.2]], "symbols": "O La Se La O O La Se La O O La Se La O O La Se La O O La Se La O O La Se La O Fe B Fe Fe B Fe Fe B Fe Fe B Fe Fe B Fe Fe B Fe Fe B Fe Fe B Fe Fe B Fe Fe B Fe Fe B Fe Fe B Fe Fe B Fe Fe B Fe", "substrate_atoms": 30, "positions_from_the_learned_potential_A": [[4.07, 3.3, 6.92], [2.03, 2.24, 7.45], [2.03, 7.75, 7.41], [4.07, 5.4, 7.83], [2.04, 4.38, 8.6], [2.04, 1.72, 9.79], [4.07, 0.64, 10.54], [4.07, 6.25, 10.74], [2.04, 3.86, 10.9], [4.07, 2.79, 11.63], [4.07, 0.16, 12.95], [4.07, 7.05, 13.73], [2.04, 4.68, 13.87], [4.07, 2.31, 14.02], [2.04, 1.23, 14.79], [4.07, 6.58, 16.12], [2.04, 5.49, 16.89], [4.07, 3.12, 17.04], [2.04, 0.75, 17.18], [2.04, 7.64, 17.96], [2.04, 5.03, 19.26], [4.08, 3.95, 20.02], [2.04, 1.59, 20.26], [2.04, 7.21, 20.29], [4.08, 6.16, 21.01], [4.12, 3.48, 22.4], [2.03, 2.45, 23.26], [4.04, 0.1, 23.54], [4.18, 5.7, 23.36], [2.16, 4.72, 23.98], [4.44, 6.29, 36.28], [2.39, 0.44, 36.0], [2.39, 7.89, 35.73], [2.38, 5.77, 34.62], [1.35, 1.26, 34.35], [4.4, 7.37, 34.08], [2.35, 7.92, 32.97], [3.37, 6.06, 32.7], [2.35, 1.55, 32.42], [4.37, 7.4, 31.32], [2.33, 6.88, 31.04], [0.28, 1.03, 30.77], [2.31, 1.57, 29.66], [5.36, 7.69, 29.39], [3.32, 7.16, 29.12], [4.32, 1.06, 28.01], [2.28, 0.53, 27.74], [5.33, 6.65, 27.46], [3.28, 7.19, 26.36], [1.24, 1.35, 26.08], [3.27, 0.82, 25.81], [1.38, 2.3, 36.28], [1.38, 4.43, 36.0], [3.41, 3.9, 35.73], [3.39, 1.78, 34.62], [4.41, 5.25, 34.35], [1.35, 3.39, 34.08], [3.37, 3.93, 32.97], [4.39, 2.07, 32.7], [5.4, 5.53, 32.42], [1.31, 3.41, 31.32], [3.34, 2.89, 31.04], [3.34, 5.02, 30.77], [5.36, 5.56, 29.66], [2.3, 3.7, 29.39], [4.34, 3.18, 29.12], [3.3, 5.05, 28.01], [1.26, 4.52, 27.74], [2.27, 2.66, 27.46], [4.3, 3.2, 26.36], [4.3, 5.33, 26.08], [2.25, 4.81, 25.81]], "relaxed_positions_A": [[4.07, 3.3, 6.92], [2.03, 2.24, 7.45], [2.03, 7.75, 7.41], [4.07, 5.4, 7.83], [2.04, 4.38, 8.6], [2.04, 1.72, 9.79], [4.07, 0.64, 10.54], [4.07, 6.25, 10.74], [2.04, 3.86, 10.9], [4.07, 2.79, 11.63], [4.07, 0.16, 12.95], [4.07, 7.05, 13.73], [2.04, 4.68, 13.87], [4.07, 2.31, 14.02], [2.04, 1.23, 14.79], [4.07, 6.58, 16.12], [2.04, 5.49, 16.89], [4.07, 3.12, 17.04], [2.04, 0.75, 17.18], [2.04, 7.64, 17.96], [2.04, 5.03, 19.26], [4.08, 3.94, 20.05], [2.04, 1.58, 20.22], [2.04, 7.2, 20.33], [4.08, 6.14, 21.05], [4.12, 3.46, 22.38], [2.04, 2.44, 23.24], [4.06, 0.09, 23.46], [4.16, 5.68, 23.42], [2.12, 4.68, 23.96], [4.41, 6.28, 36.26], [2.37, 0.44, 35.98], [2.37, 7.88, 35.71], [2.35, 5.77, 34.6], [1.33, 1.25, 34.33], [4.38, 7.37, 34.06], [2.33, 7.91, 32.95], [3.34, 6.05, 32.68], [2.32, 1.54, 32.4], [4.34, 7.4, 31.3], [2.3, 6.87, 31.02], [0.27, 1.03, 30.77], [2.3, 1.55, 29.64], [5.37, 7.67, 29.42], [3.32, 7.16, 29.11], [4.28, 1.05, 28.03], [2.24, 0.54, 27.69], [5.34, 6.68, 27.45], [3.3, 7.21, 26.31], [1.32, 1.32, 26.26], [3.37, 0.74, 25.81], [1.36, 2.29, 36.26], [1.35, 4.42, 35.98], [3.38, 3.9, 35.71], [3.37, 1.78, 34.6], [4.38, 5.24, 34.33], [1.32, 3.38, 34.06], [3.35, 3.92, 32.95], [4.36, 2.07, 32.68], [5.38, 5.53, 32.4], [1.29, 3.41, 31.3], [3.32, 2.88, 31.02], [3.33, 5.02, 30.78], [5.34, 5.55, 29.65], [2.32, 3.67, 29.43], [4.34, 3.16, 29.11], [3.24, 5.04, 28.06], [1.2, 4.53, 27.73], [2.3, 2.69, 27.45], [4.31, 3.19, 26.35], [4.29, 5.28, 26.32], [2.26, 4.76, 25.86]], "largest_force_eV_per_A": 0.073}, "run_times": ["structure search with the learned potential PET-MAD and D3 (72 atoms): 117 s on 16 vCPUs (AMD EPYC).", "r²SCAN+rVV10 potentials and edges of a bulk crystal in our DFT code (5 atoms): 5 s on 16 vCPUs (AMD EPYC).", "HSE06 band edges of a bulk crystal in our DFT code (5 atoms): 7 s on 16 vCPUs (AMD EPYC).", "r²SCAN+rVV10 relaxation of a slab in our DFT code, 3 runs (30 to 72 atoms): 26 to 355 s each on 16 vCPUs (AMD EPYC, Intel Xeon).", "r²SCAN+rVV10 single point of a slab in our DFT code, 3 runs (30 to 72 atoms): 25 to 229 s each on 16 vCPUs (AMD EPYC)."]}